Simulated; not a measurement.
{"material": "amorphous Si₇₅Al₁₆Y₉ oxide", "family": "silicate, aluminate and oxynitride glasses", "design": {"Al": 16, "Mg": 0, "Sr": 0, "La": 0, "Y": 9, "Sc": 0, "Ta": 0, "Ti": 0, "nitrogen": 0}, "nominal_atomic_percent": {"Si": 26.09, "Al": 5.57, "Y": 3.13, "O": 65.22}, "method": "One small cell of this glass, which a learned potential quenched from the melt. r²SCAN in the DFT code relaxed the atoms without spin, in a cell whose volume the potential had set, and HSE06 was run on the result. A gap lies between a cell's highest filled and lowest empty levels at Γ, so tail and defect states count. The formation energy is from the elements' crystals and O₂ and N₂ molecules, with no correction. The quench is many orders of magnitude faster than any real melt's, and the glass has no hydrogen or pores, so a deposited film may be denser or lighter. This composition may crystallise or unmix when it is really melted.", "check_against_measurements": "None of these values has been checked against measurements.", "atoms_in_the_cell": {"Al": 4, "O": 51, "Si": 21, "Y": 2}, "shows_crystalline_order": false, "formation_energy_ev_per_atom": -3.001, "r2scan_gap_ev": 5.195, "hse06_gap_ev": 6.264, "relaxation": {"converged": true, "steps": 9, "energy_change_ev": -0.084, "largest_force_left_ev_per_angstrom": 0.022}, "structure_from_the_learned_potential": {"cubic_cell_side_angstrom": 10.452, "positions_angstrom": {"Al": [[9.776, 10.418, 7.29], [7.539, 2.95, 1.43], [6.254, 0.844, 9.954], [8.523, 3.562, 3.836]], "O": [[9.989, 6.271, 2.353], [0.588, 8.637, 1.784], [0.817, 10.317, 8.269], [6.326, 0.119, 4.326], [1.145, 6.599, 7.382], [9.322, 8.978, 6.425], [10.001, 2.957, 4.392], [8.584, 0.918, 8.179], [4.839, 8.661, 5.203], [4.634, 6.021, 0.817], [3.747, 2.945, 7.389], [8.123, 3.612, 8.84], [4.734, 4.227, 9.514], [7.445, 2.231, 3.052], [8.937, 0.559, 4.287], [2.351, 0.022, 1.009], [1.081, 4.452, 1.305], [10.306, 2.358, 9.543], [6.226, 4.014, 1.164], [4.656, 0.871, 6.049], [2.996, 2.387, 2.512], [3.33, 10.413, 9.037], [4.526, 6.747, 3.345], [2.699, 8.636, 7.334], [1.792, 8.437, 9.872], [6.938, 5.776, 9.706], [7.531, 10.279, 2.097], [6.061, 4.191, 7.278], [8.495, 8.097, 1.237], [9.75, 6.374, 5.603], [1.04, 0.863, 3.698], [5.685, 6.091, 5.544], [9.314, 8.277, 3.805], [0.367, 4.154, 7.119], [2.645, 2.273, 9.961], [5.884, 8.203, 1.652], [9.417, 5.324, 10.429], [2.656, 2.233, 5.12], [1.09, 8.224, 5.253], [3.172, 6.677, 5.63], [5.86, 1.889, 8.623], [7.487, 4.323, 4.931], [4.825, 1.036, 0.508], [9.014, 5.96, 7.98], [5.01, 3.442, 5.094], [6.837, 9.668, 10.124], [3.628, 0.126, 3.802], [8.887, 3.957, 2.078], [3.172, 8.043, 1.595], [7.765, 1.81, 0.11], [0.129, 1.166, 6.237]], "Si": [[2.573, 1.392, 3.674], [6.104, 4.534, 5.688], [7.564, 0.626, 3.471], [4.838, 10.236, 4.837], [1.947, 8.896, 0.982], [10.047, 4.98, 1.409], [5.747, 5.072, 0.065], [2.111, 9.42, 8.61], [8.395, 5.163, 9.21], [9.908, 7.986, 5.295], [4.577, 7.077, 4.929], [4.065, 2.377, 5.862], [4.57, 7.317, 1.85], [10.294, 1.411, 4.658], [8.769, 2.144, 9.212], [5.158, 3.256, 8.244], [2.024, 7.516, 6.381], [7.179, 9.04, 1.1], [9.712, 7.854, 2.29], [3.314, 0.86, 10.419], [10.296, 5.658, 6.995]], "Y": [[3.024, 3.8, 1.009], [1.285, 2.401, 7.963]]}}, "structure_relaxed_by_dft": {"cubic_cell_side_angstrom": 10.452, "positions_angstrom": {"Al": [[9.72, 10.412, 7.272], [7.556, 2.943, 1.406], [6.273, 0.816, 9.938], [8.534, 3.563, 3.82]], "O": [[10.037, 6.275, 2.359], [0.595, 8.652, 1.806], [0.753, 10.324, 8.257], [6.322, 0.135, 4.283], [1.117, 6.57, 7.356], [9.298, 8.963, 6.41], [10.015, 2.95, 4.346], [8.54, 0.933, 8.168], [4.885, 8.665, 5.22], [4.662, 6.009, 0.857], [3.772, 2.951, 7.397], [8.117, 3.627, 8.912], [4.743, 4.256, 9.509], [7.471, 2.225, 3.031], [8.94, 0.549, 4.287], [2.371, 0.02, 1.01], [1.089, 4.438, 1.301], [10.303, 2.363, 9.522], [6.231, 3.993, 1.14], [4.704, 0.876, 6.063], [3.022, 2.374, 2.571], [3.252, 0.026, 9.006], [4.507, 6.775, 3.359], [2.65, 8.643, 7.34], [1.752, 8.472, 9.869], [6.952, 5.817, 9.736], [7.562, 10.274, 2.071], [6.088, 4.183, 7.263], [8.503, 8.073, 1.235], [9.724, 6.355, 5.588], [1.047, 0.843, 3.727], [5.694, 6.088, 5.53], [9.304, 8.273, 3.798], [0.31, 4.128, 7.106], [2.675, 2.307, 10.021], [5.891, 8.223, 1.656], [9.454, 5.354, 10.408], [2.658, 2.194, 5.167], [1.069, 8.196, 5.252], [3.187, 6.701, 5.657], [5.849, 1.907, 8.652], [7.492, 4.319, 4.918], [4.839, 0.974, 0.49], [8.985, 5.958, 7.956], [5.003, 3.444, 5.09], [6.868, 9.639, 10.104], [3.634, 0.11, 3.841], [8.888, 3.984, 2.062], [3.176, 8.03, 1.55], [7.782, 1.778, 0.108], [0.082, 1.188, 6.239]], "Si": [[2.577, 1.366, 3.713], [6.108, 4.529, 5.673], [7.579, 0.616, 3.448], [4.863, 10.24, 4.855], [1.945, 8.906, 0.973], [10.066, 4.991, 1.392], [5.756, 5.08, 0.063], [2.058, 9.448, 8.602], [8.393, 5.191, 9.215], [9.89, 7.968, 5.29], [4.581, 7.091, 4.949], [4.082, 2.37, 5.884], [4.578, 7.332, 1.854], [10.287, 1.409, 4.655], [8.767, 2.145, 9.205], [5.176, 3.276, 8.252], [2.001, 7.514, 6.389], [7.197, 9.029, 1.09], [9.723, 7.853, 2.291], [3.322, 0.863, 10.418], [10.264, 5.64, 6.977]], "Y": [[3.03, 3.792, 1.08], [1.262, 2.396, 7.954]]}}, "run_times": ["a learned potential's quench at 7 K/ps in LAMMPS, 4 melts to a run, 4 runs (400 to 402 atoms): 2,913 to 4,844 s each on 4 vCPUs (AMD EPYC, Intel Xeon).", "a learned potential's quench of 6 small cells in LAMMPS (78 atoms): 166 s on 4 vCPUs (AMD EPYC).", "r²SCAN relaxation, 6 runs (78 to 83 atoms): 16 to 62 s each on 16 vCPUs (AMD EPYC, Intel Xeon).", "r²SCAN single point, 6 runs (78 to 83 atoms): 6 to 31 s each on 16 vCPUs (AMD EPYC, Intel Xeon).", "HSE06 single point, 6 runs (78 to 83 atoms): 12 to 67 s each on 16 vCPUs (AMD EPYC, Intel Xeon)."]}